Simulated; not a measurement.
{"material": "Fdd2 PtF₄(100) on P-3m1 BaMg₂Bi₂(0001)", "family": "junctions of semiconductors and insulators", "design": {"substrate": "BaMg2Bi2", "film": "PtF4", "fit": 1}, "method": "Our DFT code. r²SCAN+rVV10 with PAW at 480 eV and a dipole correction, on two stoichiometric slabs that meet at one interface, in vacuum. A metal's slab is about 12 Å thick, and another's about 18 to 22 Å, or less in the densest crystals. The learned potential PET-MAD, with D3, thins the strained film, relaxes each slab's far face, and searches the placings of a few stored endings. It moves a magnetic metal, and some other magnets, only as a whole, and those thin as a usual metal does. For up to three pairs of endings, DFT then relaxes up to 6 Å on each side of the interface, with the rest of the film rigid, and the same atoms of each slab alone. The values are those of the pair with the highest work of separation less the cost of its two cuts, which is the potential's less what the bare slabs gain in DFT. Band edges are the unstrained bulk crystals' in HSE06, plus spin–orbit shifts from r²SCAN in VASP where an element is as heavy as Cu (in a magnet, only with Se, Br, Te or I). They are lined up by the atoms' potentials in each slab's middle, and followed to the interface along any field there. Where a metal's carriers enter r²SCAN's own bands, they are read just behind the relaxed atoms. The crystals were relaxed once beforehand in VASP's r²SCAN+rVV10, and PET-MAD ranked their faces.", "check_against_measurements": {"summary": "The valence offsets were compared with published measurements on 103 pairs, whatever face was measured, and the conduction offsets on 40, many of them derived from measured gaps. They were 0.91 and 0.93 eV off (root mean square). Half of the valence offsets were within 0.38 eV, but 19 missed by over 1 eV, and the worst by 3.9 eV. Sorted afterwards, those with a face that is said to be made neutral by a partly filled plane, or with a warning of a field, did no better than predicting no change, and those with a gap of over 6 eV were about 1.2 eV off. The work and the dipole are unchecked. About a fifth of the library was added after this comparison: most of its magnets, ordered alloys and semimetals, every crystal of over 24 atoms, and those with Pr, Nd or a noble gas.", "properties": {"valence offset": {"bar": "missed, with a mean error in a change of 0.92 eV, against a bar of 0.35 and 1.76 for predicting no change", "least_change_taken_as_resolved": "0.95 eV"}, "conduction offset": {"bar": "missed, with a mean error in a change of 0.70 eV, against a bar of 0.35 and 1.42 for predicting no change", "least_change_taken_as_resolved": "0.95 eV"}}}, "no_result": "In the learned potential PET-MAD the two crystals' atoms mix at once, so the search found no abrupt interface.", "run_times": ["HSE06 band edges of a bulk crystal in our DFT code, 2 runs (5 to 10 atoms): 9 to 19 s each on 16 vCPUs (AMD EPYC).", "r²SCAN+rVV10 potentials and edges of a bulk crystal in our DFT code, 2 runs (5 to 10 atoms): 4 to 12 s each on 16 vCPUs (AMD EPYC)."]}